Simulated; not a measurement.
{"formula": "RaSrAs6", "space_group": "Cm", "property": "band gap", "method": {"name": "HSE06, without phonons or spin–orbit coupling, but for the values that name the coupling", "program": "dft", "known_error": "In our tests on 27 semiconductors to which it gave under 1 eV, HSE06 missed the measured gap by 0.2 eV on average."}, "notes": ["HSE06's band edges were sought on its k-mesh, at points where the ground state's bands lie at or near their edges, and where its own levels pointed to a narrower gap. So a place that symmetry doesn't fix is usually taken from those bands, and is only rough.", "The change that spin–orbit coupling makes to the gap is from HSE06 made self-consistent with it.", "Coordinates of k are in the reciprocal axes of the conventional cell.", "The remaining notes are on the crystal's structure and ground state.", "Nearly all the compounds of Ra from which the hull is built are copies of like elements' compounds, so a missing competing phase is likelier than usual."], "caution": "Some of these results are doubtful; see the notes after them.", "values": {"band_gap_eV": 0.08, "gap_type": "direct", "valence_top_at": "near k = (0, 0, 0.5)", "conduction_bottom_at": "near k = (0, 0, 0.5)", "least_direct_gap_eV": 0.08, "band_gap_with_spin_orbit_eV": 0.07, "least_direct_gap_with_spin_orbit_eV": 0.07}, "structure": {"cell": {"a": 10.09, "b": 7.778, "c": 6.022, "beta": 113.04}, "sites": [["Ra", "2a", 0, 0, 0], ["Sr", "2a", 0.3271, 0, 0.6723], ["As", "2a", 0.6588, 0, 0.5385], ["As", "2a", 0.6662, 0, 0.1309], ["As", "4b", 0.0245, 0.2394, 0.5307], ["As", "4b", 0.303, 0.2301, 0.1623]], "relaxed_in": "r²SCAN+rVV10", "starting_structure": "a guess, made by putting other elements into another crystal's structure, with its cell estimated from like compounds, by learned potentials and a fit to DFT's volumes"}, "ground_state": {"method": "r²SCAN+rVV10", "program": "dft", "energy_above_hull_meV_per_atom": 24, "band_gap_eV": 0.0, "band_gap_with_spin_orbit_eV": 0.0, "magnetic_order": "none"}, "notes_on_the_results": {"notes": ["In so narrow a gap the coupling may have inverted the bands, which this calculation doesn't check.", "The remaining notes are on the crystal's structure and ground state.", "The ground state's bands, in r²SCAN+rVV10, touch or overlap only slightly, and that functional can close a real gap."]}, "run_times": {"this_property": ["HSE06 single point with band energies, 3 runs (8 atoms, 75 k-points): from 18 s (bands at 6 k-points) to 26 s (bands at 15 k-points) on 32 vCPUs (AMD EPYC), summing to 66 s.", "HSE06 single point with band energies, 6 runs (8 atoms): from 19 s (36 k-points, bands at 15 k-points) to 75 s (48 k-points, bands at 15 k-points) on 16 vCPUs, summing to 3.9 min.", "HSE06+SOC single point with band energies, 4 runs (8 atoms, 48 k-points): from 6.0 min (bands at 3 k-points) to 43 min (bands at 15 k-points) on 32 vCPUs, summing to 87 min.", "Together these used 48 vCPU-hours."]}}